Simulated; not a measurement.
{"title": "Electromigration barriers: the Al adatom on PtAl2(100)", "crystal": {"formula": "PtAl2", "structure": "fluorite", "space group": "Fm-3m (225)"}, "face": "An ideal cut, bare and relaxed, with no search for a reconstruction or segregation. It has Al outermost. Of this plane's 2 ideal cuts it's the lowest in r²SCAN, at the exact composition. Those cuts are all between whole layers. A face with only part of its top layer wasn't among them, and can be lower.", "method": "Plane-wave PAW DFT, in a periodic supercell at 0 K, from structures that a learned potential proposed.", "no_result": "The clean face's cell of 88 atoms has an unstable vibration in r²SCAN, of 2.0i THz, so at 0 K it would distort, and its defects' energies aren't given. That is with 0.25 eV of smearing and k-points up to 0.26 Å⁻¹ apart. A slight instability can be an error of those or of the functional, and warmth can steady a real one.", "run_times": ["r²SCAN relaxation of the crystal, and its stresses in each functional, in the DFT code (3 atoms): 39 s on 16 vCPUs (AMD EPYC).", "r²SCAN relaxation of the clean face in the DFT code (11 atoms): 10 s on 16 vCPUs (AMD EPYC).", "r²SCAN relaxation (88 atoms): 9 s on one H100.", "r²SCAN single point, with a search for lower electronic states, in the DFT code (88 atoms): 57 s on one H100.", "PBEsol single point, with a search for lower electronic states, in the DFT code (88 atoms): 164 s on 16 vCPUs (Intel Xeon).", "RPBE single point, with a search for lower electronic states, in the DFT code (88 atoms): 341 s on 16 vCPUs (Intel Xeon).", "r²SCAN vibrations in the DFT code (88 atoms): 886 s on 16 vCPUs (Intel Xeon)."]}